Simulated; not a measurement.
{"formula": "La3CuN", "space_group": "Pnma", "property": "orbital make-up of the electronic states", "method": {"name": "r²SCAN, with Löwdin's projections of the states", "program": "our DFT code", "known_error": "In our tests on 61 crystals, our DFT code and VASP agreed within 0.05 eV on a centre and 1 point on a share nine times in ten, but another choice of orbitals often changes a share by 10 to 60% of itself, and typically moves a centre by 0.1 eV, or by 0.3 for an early metal's d and 0.7 for a metal's p."}, "notes": ["Our DFT code projects the states on free atoms' orbitals, made orthogonal by Löwdin's method, and our own script averages over energy, so counts and shares are approximate.", "A shell's centre is the mean energy of the middle 80% of its filled states, over all its element's atoms, and its marks are the means around their 10% and 90% points. Its count includes its share of the bonds, so a formally empty shell has one too.", "What a shell has below the lowest energy that is counted, as in the 2s bands of N, O and F, is left out, so its count can be short.", "Energies are from the Fermi level, and states are counted down to −12 eV. A shell may have gaps between its marks, so its centre is a mean and needn't be a level. Weight in a distant band can pull a mark far out, and the centre too.", "Densities of states are of both spins, and are converged to about 5%, except beside narrow peaks and in dips. Those at the Fermi level are averaged over about 0.1 eV, so beside a steep edge they take in its tail.", "The rest of the states lies in shells that aren't named, such as most elements' outer s, or in no orbital, as between the atoms. Most metals' empty p shells aren't projected on, so their neighbours' counts and shares take in part of that weight.", "The d shell of La is wide enough to take in part of the neighbours' states, so its weight in the filled states and at the Fermi level can be too high.", "The f shell of La is empty in the free atom, so its count is mixed in from other states, and its weight in the filled states and at the Fermi level depends much on the projection."], "values": {"filled_shells": {"La 5d": {"electrons_per_atom": 2.0, "centre_eV": -1.64, "lower_mark_eV": -3.6, "upper_mark_eV": -0.2}, "La 4f": {"electrons_per_atom": 0.2, "centre_eV": -1.89, "lower_mark_eV": -3.4, "upper_mark_eV": -0.3}, "Cu 3d": {"electrons_per_atom": 9.6, "centre_eV": -3.07, "lower_mark_eV": -3.2, "upper_mark_eV": -2.9}, "N 2p": {"electrons_per_atom": 3.9, "centre_eV": -2.88, "lower_mark_eV": -3.7, "upper_mark_eV": -2.0}}, "states_at_the_fermi_level_per_eV_per_atom": 0.6, "mean_states_per_eV_per_atom_in_ranges_from_the_fermi_level": {"−1.5 to 0 eV": 0.66, "−0.3 to 0 eV": 0.77, "0 to 0.3 eV": 0.61, "0 to 1.5 eV": 0.9}, "shares_at_the_fermi_level_percent": {"La 5d": 72, "La 4f": 5, "Cu 3d": 3, "N 2p": 2, "the rest": 18}, "states_at_the_fermi_level_per_eV_per_atom_of_its_element": {"La 5d": 0.72, "La 4f": 0.053, "Cu 3d": 0.089, "N 2p": 0.051}}, "structure": {"cell": {"a": 7.176, "b": 10.072, "c": 6.857}, "sites": [["La", "4c", 0.0306, 0.25, 0.1095], ["La", "8d", 0.2098, 0.054, 0.7015], ["Cu", "4c", 0.4399, 0.25, 0.9692], ["N", "4a", 0, 0, 0]], "relaxed_in": "r²SCAN", "starting_structure": "a guess, made by putting other elements into another crystal's structure, and relaxing or resizing it with learned potentials"}, "ground_state": {"method": "r²SCAN", "program": "our DFT code", "energy_above_hull_meV_per_atom": 0, "magnetic_order": "none"}, "notes_on_the_results": {"notes": ["Within 1.5 eV of the Fermi level the density of states, per eV and atom and averaged over about 0.1 eV, is highest (1.36) at the upper end of that range. Within 1.5 eV of the Fermi level it is lowest (0.085) at the lower end of that range."]}, "run_times": {"this_property": ["Our DFT code, r²SCAN single point with density of states (20 atoms, 100 k-points, 630-point k-mesh for the density of states): 59 s on 16 vCPUs (AMD EPYC)."]}}